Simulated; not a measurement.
{"formula": "YPt2In7", "space_group": "I4/mmm", "property": "orbital make-up of the electronic states", "method": {"name": "r²SCAN, with Löwdin's projections of the states", "program": "our DFT code", "known_error": "In our tests on 61 crystals, our DFT code and VASP agreed within 0.05 eV on a centre and 1 point on a share nine times in ten, but another choice of orbitals often changes a share by 10 to 60% of itself, and typically moves a centre by 0.1 eV, or by 0.3 for an early metal's d and 0.7 for a metal's p."}, "notes": ["Our DFT code projects the states on free atoms' orbitals, made orthogonal by Löwdin's method, and our own script averages over energy, so counts and shares are approximate.", "A shell's centre is the mean energy of the middle 80% of its filled states, over all its element's atoms, and its marks are the means around their 10% and 90% points. Its count includes its share of the bonds, so a formally empty shell has one too.", "Energies are from the Fermi level, and states are counted down to −12 eV, or −17 for Y 4d, In 5s and In 5p. A shell may have gaps between its marks, so its centre is a mean and needn't be a level. Weight in a distant band can pull a mark far out, and the centre too.", "Densities of states are of both spins, and are converged to about 5%, except beside narrow peaks and in dips. Those at the Fermi level are averaged over about 0.1 eV, so beside a steep edge they take in its tail.", "The rest of the states lies in shells that aren't named, such as most elements' outer s, or in no orbital, as between the atoms. Most metals' empty p shells aren't projected on, so their neighbours' counts and shares take in part of that weight.", "The d shell of Y is wide enough to take in part of the neighbours' states, so its weight in the filled states and at the Fermi level can be too high.", "These states are calculated without spin–orbit coupling, which would split In 5p and Pt 5d."], "structure": {"cell": {"a": 4.599, "c": 21.607}, "sites": [["Y", "2a", 0, 0, 0], ["Pt", "4e", 0, 0, 0.1739], ["In", "2b", 0, 0, 0.5], ["In", "4d", 0, 0.5, 0.25], ["In", "8g", 0, 0.5, 0.1058]], "relaxed_in": "r²SCAN", "starting_structure": "a guess, made by putting other elements into another crystal's structure, and relaxing or resizing it with learned potentials"}, "values": {"filled_shells": {"Y 4d": {"electrons_per_atom": 2.4, "centre_eV": -2.35, "lower_mark_eV": -6.2, "upper_mark_eV": -0.4}, "Pt 5d": {"electrons_per_atom": 9.0, "centre_eV": -3.61, "lower_mark_eV": -5.1, "upper_mark_eV": -2.1}, "In 5s": {"electrons_per_atom": 1.1, "centre_eV": -5.86, "lower_mark_eV": -8.8, "upper_mark_eV": -1.8}, "In 5p": {"electrons_per_atom": 2.0, "centre_eV": -3.46, "lower_mark_eV": -7.6, "upper_mark_eV": -0.7}}, "states_at_the_fermi_level_per_eV_per_atom": 0.3, "mean_states_per_eV_per_atom_in_ranges_from_the_fermi_level": {"−1.5 to 0 eV": 0.42, "−0.3 to 0 eV": 0.31, "0 to 0.3 eV": 0.22, "0 to 1.5 eV": 0.33}, "shares_at_the_fermi_level_percent": {"In 5p": 55, "Y 4d": 17, "In 5s": 13, "Pt 5d": 10, "the rest": 5}, "states_at_the_fermi_level_per_eV_per_atom_of_its_element": {"Y 4d": 0.5, "Pt 5d": 0.15, "In 5s": 0.055, "In 5p": 0.23}}, "ground_state": {"method": "r²SCAN", "program": "our DFT code", "energy_above_hull_meV_per_atom": 0, "magnetic_order": "none"}, "notes_on_the_results": {"notes": ["Within 1.5 eV of the Fermi level the density of states, per eV and atom and averaged over about 0.1 eV, is highest (0.50) at −1.15 eV. Within 1.5 eV of the Fermi level it is lowest (0.21) at +0.20 eV."]}, "run_times": {"this_property": ["Our DFT code, r²SCAN single point with density of states (10 atoms, 8×8×8 k-mesh, 15×15×15 k-mesh for the density of states): 31 s on 16 vCPUs (AMD EPYC)."]}}